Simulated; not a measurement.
{"property": "energy of slip along a plane", "host": "CuBe", "host_structure": "B2", "slip": "slip by [0 0 1] on (1 0 0)", "series": ["The slip by [0 0 1] on (1 0 0) in B2 crystals", "Slip in B2 CuBe"], "definition": "It's the generalised stacking-fault energy: the excess over the perfect crystal, for each unit of area, as the crystal above a plane slips on that below. Its highest value is the unstable fault energy, and isn't a dislocation's Peierls barrier. On the straight path the atoms and the cell relax only along the normal. Its second half mirrors its first. No atom relaxes along the vector, and the plane keeps its smallest cell, so a lower route may exist.", "method": "r²SCAN, with plane waves and PAW, in a leaning periodic cell of 16 atoms with no vacuum, and one slip plane in its 21 Å. The learned potential PET-MAD mapped 99 shifts, up to 0.9 Å to either side of the straight path. It found no route over 4% lower, and r²SCAN's top fell by under 2% when it was shaken and freed sideways. The plane waves faded out smoothly about a cutoff of 450 eV, with Gaussian smearing of 0.2 eV, and energies are taken to zero width. It was relaxed on 12×12×2 (generalised) k-points, and its energy is on 21×21×2 (generalised). The DFT code's search for lower electronic states ran on each final structure, and included magnetic ones. PBEsol, RPBE and LDA repeated the highest points as single points on r²SCAN's structures, at 360, 360 and 360 eV. The structures were scaled by 0.997 for PBEsol, 1.018 for RPBE and 0.985 for LDA, which brings the pure host to that functional's own volume. There is no spin–orbit coupling, and no vibration or temperature. Neighbours are listed out to 2.82 Å, or to 1.22 times the nearest one's distance if that is more.", "known_errors": "The energy of slip hasn't been checked against measurements. Cells half as long again moved six curves' tops by 0.3% on average. A search on a wider grid, with about four times the points, found no lower unbroken path for any of 20 curves drawn at random.", "geometry_r2SCAN": {"vector_in_the_printed_cells_ang": [0.0, -2.673, 0.0], "its_length_ang": 2.673, "gap_between_the_atomic_planes_ang": 1.336}, "straight_path": {"highest_energy_mJ_per_m2": {"r2SCAN": 1802, "PBEsol": 1746, "RPBE": 1505, "LDA": 1812}, "agreement": "The methods agree on the sign. They span 307, or 18% of their mean size.", "its_share_of_the_vector": 0.5, "steepest_slope_r2SCAN_GPa": 21.07, "curve_r2SCAN": {"share_of_the_vector": [0.1, 0.2, 0.3, 0.4, 0.5], "energy_mJ_per_m2": [257, 793, 1298, 1654, 1802], "restoring_stress_GPa": [17.42, 20.86, 16.5, 10.07, 0.0], "expansion_along_the_normal_ang": [0.05, 0.16, 0.28, 0.37, 0.42], "shortest_distance_across_the_plane_ang": ["Cu–Be 2.22", "Cu–Be 2.20", "Cu–Be 2.23", "Cu–Be 2.26", "Cu–Be 2.28"]}, "at_the_highest_point_r2SCAN": {"on_the_coarser_mesh_mJ_per_m2": 1790, "nearest_inequivalent_atoms": [{"element": "Cu", "height_ang": -3.58, "neighbours_ang": "4 Be at 2.301, 4 Be at 2.317, 1 Cu at 2.662, 4 Cu at 2.673, 1 Cu at 2.680", "bader_charge_e": -1.48}, {"element": "Be", "height_ang": -2.27, "neighbours_ang": "4 Cu at 2.301, 4 Cu at 2.322, 1 Be at 2.654, 4 Be at 2.673", "bader_charge_e": 1.44}, {"element": "Cu", "height_ang": -0.92, "neighbours_ang": "2 Be at 2.275, 4 Be at 2.322, 1 Cu at 2.662, 4 Cu at 2.673", "bader_charge_e": -1.14}, {"element": "Be", "height_ang": 0.92, "neighbours_ang": "6 Cu at 2.278, 1 Be at 2.595, 4 Be at 2.673", "bader_charge_e": 1.4}, {"element": "Cu", "height_ang": 2.19, "neighbours_ang": "4 Be at 2.279, 4 Be at 2.306, 1 Cu at 2.668, 4 Cu at 2.673", "bader_charge_e": -1.69}, {"element": "Be", "height_ang": 3.52, "neighbours_ang": "4 Cu at 2.306, 4 Cu at 2.321, 1 Be at 2.595, 4 Be at 2.673, 1 Be at 2.692", "bader_charge_e": 1.45}], "cell_ang": [[2.673, 0.0, 0.0], [0.0, 2.673, 0.0], [0.0, -1.336, 21.805]], "atoms_ang": ["Be 1.336 1.336 0.593", "Cu 0.000 0.000 1.926", "Be 1.336 1.336 3.262", "Cu 0.000 0.000 4.597", "Be 1.336 1.336 5.937", "Cu 0.000 0.000 7.277", "Be 1.336 1.336 8.590", "Cu 0.000 0.000 9.939", "Be 1.336 0.000 11.780", "Cu 0.000 1.336 13.054", "Be 1.336 0.000 14.375", "Cu 0.000 1.336 15.722", "Be 1.336 0.000 17.066", "Cu 0.000 1.336 18.391", "Be 1.336 0.000 19.725", "Cu 0.000 1.336 21.066"]}}, "perfect_crystal_r2SCAN": {"space_group": "Pm-3m (221)", "unstrained_cell_to_which_the_indices_refer": {"a_ang": 2.673, "b_ang": 2.673, "c_ang": 2.673, "alpha": 90.0, "beta": 90.0, "gamma": 90.0}, "bulk_modulus_at_fixed_shape_and_sites_GPa": 154, "atoms": [{"element": "Be", "neighbours_ang": "8 Cu at 2.315, 6 Be at 2.673", "bader_charge_e": 1.45}, {"element": "Cu", "neighbours_ang": "8 Be at 2.315, 6 Cu at 2.673", "bader_charge_e": -1.45}]}, "run_times": ["r²SCAN relaxation of the perfect crystal, in the DFT code (2 atoms): 13 s on 8 vCPUs (AMD EPYC).", "a search of paths of slip on the learned potential PET-MAD (10 atoms): 22 s on 16 vCPUs (AMD EPYC).", "r²SCAN single points of the perfect crystal, in the DFT code (16 atoms): 145 s on 8 vCPUs (AMD EPYC).", "r²SCAN relaxations and single points along a slip, in the DFT code, 2 runs (16 atoms): 275 to 725 s each on 16 vCPUs (Intel Xeon 6975P-C).", "PBEsol search for the perfect crystal's volume, in the DFT code (2 atoms): 5 s on 8 vCPUs (AMD EPYC 9755).", "PBEsol single points on r²SCAN's structures, in the DFT code (16 atoms): 46 s on 16 vCPUs (Intel Xeon 6975P-C).", "RPBE search for the perfect crystal's volume, in the DFT code (2 atoms): 7 s on 8 vCPUs (AMD EPYC 9755).", "RPBE single points on r²SCAN's structures, in the DFT code (16 atoms): 53 s on 16 vCPUs (Intel Xeon 6975P-C).", "LDA search for the perfect crystal's volume, in the DFT code (2 atoms): 15 s on 8 vCPUs (AMD EPYC 9755).", "LDA single points on r²SCAN's structures, in the DFT code (16 atoms): 53 s on 16 vCPUs (Intel Xeon 6975P-C)."]}